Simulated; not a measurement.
{"formula": "Rb4LiAg3F12", "space_group": "Im-3m", "property": "Bader charges", "method": {"name": "r²SCAN, with Bader's analysis of the density", "program": "our DFT code", "known_error": "In our tests on over 100 crystals, our DFT code's and VASP's mean charges of an element differed by 0.01 e in the median, and by about 0.3 e at most, in perchlorates, where our DFT code's match a calculation with all the electrons."}, "notes": ["Sites are numbered by element in the order of the structure's list, and are given only where an element's atoms differ by 0.05 e or more.", "A range is over the atoms of one site, which the magnetic order or its distortion makes unlike.", "A Bader charge is not an oxidation state: in a salt it's usually smaller, and in an alloy it also counts how the atoms share the space.", "Our own script averages the atoms' charges, and gives any maximum of the density on a bond between two like atoms of a non-metal or metalloid to those atoms.", "The remaining notes are on the crystal's structure and ground state.", "r²SCAN can choose the wrong magnetic order, or give one to a crystal that really has none."], "caution": "The crystal's structure or ground state is in some doubt; see the notes after the results.", "structure": {"cell": {"a": 8.584}, "sites": [["Rb", "8c", 0.25, 0.25, 0.25], ["Li", "2a", 0, 0, 0], ["Ag", "6b", 0, 0.5, 0.5], ["F", "12d", 0.25, 0, 0.5], ["F", "12e", 0.254, 0, 0]], "relaxed_in": "r²SCAN", "starting_structure": "a guess, made by putting other elements into another crystal's structure, and relaxing or resizing it with learned potentials"}, "values": {"mean_charges_e": {"Rb": 0.91, "Li": 0.94, "Ag": 1.35, "F": -0.72}, "charges_of_unlike_sites_e": {"Ag": {"from": 1.32, "to": 1.43}, "F1": -0.7, "F2": -0.74}, "mean_basin_volumes_Å3": {"Rb": 24.1, "Li": 3.5, "Ag": 13.2, "F": 14.7}}, "ground_state": {"method": "r²SCAN", "program": "our DFT code", "energy_above_hull_meV_per_atom": 1, "magnetic_order": "antiferromagnetic"}, "notes_on_the_results": {"notes": ["The remaining notes are on the crystal's structure and ground state.", "In its magnetic order, a distortion strains the crystal by up to 2.7% and shifts atoms by up to 0.07 Å, which is averaged out in the structure that is given.", "Without a U, the gap in r²SCAN of a compound with moments on an open d shell can be several times too narrow."]}, "run_times": {"this_property": ["Our DFT code, r²SCAN single point with Bader charges (40 atoms, 128 k-points, spin-polarised): 76 s on 16 vCPUs (Intel Xeon)."]}}